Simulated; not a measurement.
{"material": "R-3c TeO₃(10-11) on Fm-3m PbS(100)", "family": "junctions of semiconductors and insulators", "design": {"substrate": "PbS", "film": "TeO3", "fit": 1}, "method": "One abrupt interface between two stoichiometric slabs in vacuum, at 0 K, with the film strained to the substrate. Indices are on the axes of each space group's standard setting. Each crystal was relaxed beforehand in r²SCAN+rVV10 in VASP. The learned potential PET-MAD ranked its faces and endings, and with D3 chose the arrangement, and but for magnetic metals and some other magnets set the film's thinning and inner displacements and each slab's far face, which DFT holds as they are. r²SCAN+rVV10 in our DFT code (PAW, 480 eV, dipole correction) relaxed up to 6 Å on each side of the interface, and the same atoms of each slab alone, for up to three pairs of endings. The values are those of the pair with the highest work of separation less the cost of its two cuts, which is the potential's less what the bare slabs gain in DFT. Band edges are those of the unstrained bulk crystals in HSE06, plus any spin–orbit shift, lined up by the atoms' potentials in each slab's middle, and followed to the interface along any field there. The spin–orbit shifts of PbS are HSE06's own, on that build. They're how far the whole zone's edges move, against the mean potential, when the coupling is turned on. The spin–orbit shifts of TeO₃ are from r²SCAN in VASP.", "check_against_measurements": {"summary": "The valence offsets were compared with published measurements on 103 pairs, whatever face was measured, and the conduction offsets on 40, many of them derived from measured gaps. They were 0.91 and 0.93 eV off (root mean square). Half of the valence offsets were within 0.38 eV, but 19 missed by over 1 eV, and the worst by 3.9 eV. Sorted afterwards, those with a face that is said to be made neutral by a partly filled plane, or with a warning of a field, did no better than predicting no change, and those with a gap of over 6 eV were about 1.2 eV off. The work and the dipole are unchecked. About a fifth of the library was added after this comparison: most of its magnets, ordered alloys and semimetals, every crystal of over 24 atoms, and those with Pr, Nd or a noble gas.", "properties": {"valence offset": {"bar": "missed, with a mean error in a change of 0.92 eV, against a bar of 0.35 and 1.76 for predicting no change", "least_change_taken_as_resolved": "0.95 eV"}, "conduction offset": {"bar": "missed, with a mean error in a change of 0.70 eV, against a bar of 0.35 and 1.42 for predicting no change", "least_change_taken_as_resolved": "0.95 eV"}}}, "known_limit": "Our DFT code often warns that a k-mesh, which is shifted off Γ, lacks the crystal's symmetry. For 107 bulk crystals with that warning, the HSE06 gaps were within 0.1 eV of VASP's. Its effect on the slabs is untested.", "warnings": ["Nothing tests how far the two crystals would react in time, or whether this interface could be grown. Other faces, endings or oxygen contents can give very different values."], "caution": "Some of these results are doubtful; see the notes after them.", "substrate": {"formula": "PbS", "space_group": "Fm-3m", "lattice_lengths_A": [5.944, 5.944, 5.944], "face": "(100)", "cells_in_the_ending": 1, "outer_planes_before_relaxing": "PbS, PbS at 3.0 Å", "on_the_relaxed_bare_face": "each element's outermost atom lies at a depth of 0.0 Å for Pb and 0.0 Å for S", "hse06_gap_eV": 0.3, "r2scan_rvv10_gap_without_spin_orbit_coupling_eV": 0.59, "spin_orbit_coupling_included": true, "bare_ionisation_energy_eV": 4.41, "bare_electron_affinity_eV": 4.1}, "film": {"formula": "TeO3", "space_group": "R-3c", "lattice_lengths_A": [4.883, 4.883, 13.041], "face": "(10-11)", "cells_in_the_ending": 2, "outer_planes_before_relaxing": "O, O₂ at 0.6 Å, Te₂ at 1.0 Å, O₂ at 1.4 Å", "on_the_relaxed_bare_face": "each element's outermost atom lies at a depth of 0.0 Å for O and 1.5 Å for Te", "note": "The lattice lengths are the unstrained crystal's, and the bare levels the strained film's.", "hse06_gap_eV": 3.14, "r2scan_rvv10_gap_without_spin_orbit_coupling_eV": 2.13, "spin_orbit_coupling_included": true, "bare_ionisation_energy_eV": 11.03, "bare_electron_affinity_eV": 7.89}, "fit": "4 cells of TeO₃(10-11) on 5 of PbS(100), with [1-210] along [01-3], in 88.3 Å² and 224 atoms; the film is strained by +2.8% and −3.8% in the plane and −0.7% along its normal", "values": {"valence_offset_eV": -3.17, "conduction_offset_eV": -0.33, "work_of_separation_J_per_m2": 1.61, "shortest_distance_across_A": 1.58, "interface_dipole_eV": 3.45, "alignment": "a broken gap (type III), with the lower conduction edge in TeO₃ and the higher valence edge in PbS"}, "standard_errors": {"valence_offset_eV": 0.2, "conduction_offset_eV": 0.2, "interface_dipole_eV": 0.2}, "definitions": {"valence_offset_eV": "The film's valence edge less the substrate's.", "conduction_offset_eV": "The film's conduction edge less the substrate's.", "work_of_separation_J_per_m2": "The energy to part the interface into two relaxed slabs, with the film still strained.", "shortest_distance_across_A": "The shortest distance between an atom of the substrate and one of the film.", "interface_dipole_eV": "How far joining raises the film's levels against the substrate's, from where a common vacuum level puts them.", "standard_errors": "Rough allowances for tied endings, a field in a slab, charge in r²SCAN's bands or a semimetal's gap on the k-mesh. They aren't statistical, and leave out the method's own error."}, "search": ["the learned potential PET-MAD, with D3's dispersion, relaxed 32 placings, and has a work of separation of 1.79 J/m² for this one", "PbS ends, before relaxing and in one cell of its face, in PbS, PbS at 3.0 Å", "TeO₃(10-11) is made neutral by a partly filled outer plane, and ends, before relaxing and in 2 cells of its face, in O, O₂ at 0.6 Å, Te₂ at 1.0 Å, O₂ at 1.4 Å"], "other_endings": [], "bonding": "shortest distance across 1.58 Å (O–S, the film's atom first); contacts within 1.17 times their covalent radii and 0.7 Å of both atoms' shortest: O–S 2.3 per nm² at 1.58–1.66 Å, O–Pb 5.7 per nm² at 2.26–2.43 Å", "structure": {"cell_A": [[4.203, 8.407, 0.0], [-8.407, 4.203, 0.0], [0.0, 0.0, 56.0]], "symbols": "Pb S Pb S Pb S Pb S Pb S Pb S Pb S Pb S Pb S Pb S Pb S Pb S Pb S Pb S Pb S Pb S Pb S Pb S Pb S Pb S Pb S Pb S Pb S Pb S Pb S Pb S Pb S Pb S Pb S Pb S Pb S Pb S Pb S Pb S Pb S Pb S Pb S Pb S Pb S Pb S O O O Te Te O O O O O O Te Te O O O O O O Te Te O O O O O O Te Te O O O O O O Te Te O O O O O O Te Te O O O O O O Te Te O O O O O O Te Te O O O O O O Te Te O O O O O O Te Te O O O O O O Te Te O O O O O O Te Te O O O O O O Te Te O O O O O O Te Te O O O O O O Te Te O O O O O O Te Te O O O O O O Te Te O O O O O O Te Te O O O", "substrate_atoms": 80, "positions_from_the_learned_potential_A": [[-2.1, 6.31, 7.22], [-4.2, 4.21, 7.27], [-4.2, 4.2, 10.05], [-2.1, 6.3, 10.0], [-2.1, 6.3, 13.15], [-4.2, 4.2, 13.15], [-4.2, 4.2, 16.13], [-2.1, 6.3, 16.13], [-2.1, 6.3, 19.1], [-4.2, 4.2, 19.1], [-4.2, 4.2, 22.07], [-2.1, 6.3, 22.07], [-2.15, 6.24, 24.99], [-4.18, 4.21, 24.97], [-4.32, 3.84, 29.0], [-2.07, 6.72, 27.72], [-2.1, 10.51, 7.22], [-4.2, 8.41, 7.27], [-4.2, 8.4, 10.05], [-2.1, 10.51, 10.0], [-2.1, 10.51, 13.15], [-4.2, 8.41, 13.15], [-4.2, 8.41, 16.13], [-2.1, 10.51, 16.13], [-2.1, 10.51, 19.1], [-4.2, 8.41, 19.1], [-4.2, 8.41, 22.07], [-2.1, 10.51, 22.07], [-2.1, 10.48, 25.09], [-4.19, 8.42, 24.94], [-4.21, 8.41, 28.35], [-2.11, 10.42, 27.78], [-6.3, 6.31, 7.22], [-8.4, 4.21, 7.27], [-4.2, 12.61, 10.05], [-6.3, 6.3, 10.0], [-6.3, 6.3, 13.15], [0.0, 0.0, 13.15], [0.0, 0.0, 16.13], [-6.3, 6.3, 16.13], [-6.3, 6.3, 19.1], [0.0, 0.0, 19.1], [0.0, 0.0, 22.07], [-6.3, 6.3, 22.07], [-6.22, 6.27, 25.29], [-8.36, 4.19, 25.25], [-8.14, 4.28, 28.21], [-6.15, 6.26, 28.08], [2.11, 6.31, 7.22], [0.01, 4.21, 7.27], [0.0, 4.2, 10.05], [2.11, 6.3, 10.0], [2.1, 6.3, 13.15], [0.0, 4.2, 13.15], [0.0, 4.2, 16.13], [2.1, 6.3, 16.13], [2.1, 6.3, 19.1], [0.0, 4.2, 19.1], [0.0, 4.2, 22.07], [2.1, 6.3, 22.07], [2.01, 6.28, 25.13], [0.0, 4.23, 24.95], [-0.11, 4.1, 28.43], [2.23, 6.39, 28.05], [-2.1, 2.1, 7.22], [0.01, 8.41, 7.27], [0.0, 8.4, 10.05], [-2.1, 2.1, 10.0], [-2.1, 2.1, 13.15], [0.0, 8.41, 13.15], [0.0, 8.41, 16.13], [-2.1, 2.1, 16.13], [-2.1, 2.1, 19.1], [0.0, 8.41, 19.1], [0.0, 8.41, 22.07], [-2.1, 2.1, 22.07], [-2.08, 2.08, 25.18], [0.02, 8.39, 24.99], [0.05, 8.66, 28.36], [-1.96, 1.99, 27.91], [-6.54, 4.62, 48.78], [-4.58, 2.65, 48.4], [-5.22, 9.81, 48.54], [-2.79, 8.35, 47.42], [2.58, 8.46, 47.35], [-2.95, 10.3, 47.04], [-1.85, 1.92, 47.11], [-1.03, 8.41, 46.55], [-8.36, 4.18, 46.49], [-5.8, 3.82, 45.77], [1.56, 8.05, 45.81], [-0.11, 7.12, 45.41], [-3.22, 11.25, 45.37], [-3.85, 2.0, 45.06], [-4.9, 10.4, 45.04], [-2.22, 9.94, 44.41], [-1.18, 1.59, 44.46], [-0.32, 8.13, 43.81], [-7.71, 3.92, 43.81], [-0.58, 9.99, 43.37], [2.56, 5.78, 43.38], [-5.05, 3.44, 43.02], [2.31, 7.65, 43.02], [1.07, 9.96, 42.4], [-4.19, 9.96, 42.4], [-1.53, 9.56, 41.76], [-0.48, 1.16, 41.76], [2.07, 8.66, 41.38], [-3.18, 8.66, 41.38], [0.43, 7.75, 40.99], [-6.92, 3.55, 40.99], [-4.28, 3.15, 40.36], [3.08, 7.35, 40.36], [-2.37, 1.25, 39.78], [-3.42, 9.66, 39.78], [-0.48, 7.31, 39.38], [-3.63, 11.51, 39.38], [-0.69, 9.16, 38.98], [0.36, 0.76, 38.98], [1.22, 7.26, 38.4], [-1.93, 11.46, 38.4], [-3.49, 2.66, 37.77], [-4.54, 11.07, 37.77], [2.22, 5.96, 37.38], [-0.93, 10.16, 37.38], [-1.52, 0.84, 37.0], [-2.57, 9.25, 37.0], [0.07, 8.86, 36.36], [-7.28, 4.65, 36.36], [1.97, 6.98, 35.76], [-5.35, 2.77, 35.75], [1.73, 8.85, 35.38], [-3.53, 8.83, 35.39], [-2.72, 2.3, 34.92], [-3.72, 10.7, 35.01], [-0.82, 0.45, 34.38], [-1.88, 8.84, 34.36], [0.79, 8.39, 33.71], [-6.57, 4.2, 33.71], [-4.03, 11.72, 33.41], [-0.9, 7.53, 33.38], [2.74, 6.46, 33.26], [-4.62, 2.35, 33.06], [-2.01, 1.99, 32.24], [-3.09, 10.31, 32.34], [3.94, 8.34, 31.78], [-1.13, 8.53, 31.71], [1.88, 6.31, 31.59], [-1.38, 10.45, 31.5], [0.97, 6.26, 29.07], [-6.04, 3.61, 30.59], [-0.04, 10.16, 30.16], [-4.44, 8.82, 48.78], [-2.48, 6.85, 48.4], [-7.32, 5.61, 48.54], [-4.89, 4.14, 47.42], [0.48, 4.25, 47.35], [-5.05, 6.1, 47.04], [0.25, 6.12, 47.11], [-3.13, 4.2, 46.55], [-6.25, 8.38, 46.49], [-3.7, 8.02, 45.77], [-0.54, 3.85, 45.81], [-2.21, 2.92, 45.41], [-5.32, 7.05, 45.37], [-1.75, 6.2, 45.06], [-7.0, 6.2, 45.04], [-4.32, 5.74, 44.41], [0.93, 5.79, 44.46], [-2.42, 3.93, 43.81], [-5.6, 8.12, 43.81], [-2.68, 5.79, 43.37], [0.46, 1.58, 43.38], [-2.95, 7.64, 43.02], [0.21, 3.44, 43.02], [-1.03, 5.76, 42.4], [-6.29, 5.76, 42.4], [-3.64, 5.36, 41.76], [1.62, 5.36, 41.76], [-0.03, 4.46, 41.38], [-5.28, 4.46, 41.38], [-1.67, 3.55, 40.99], [-4.82, 7.75, 40.99], [-2.18, 7.35, 40.36], [0.98, 3.15, 40.36], [-0.27, 5.45, 39.78], [-5.53, 5.45, 39.78], [-2.58, 3.11, 39.38], [-5.73, 7.31, 39.38], [-2.79, 4.96, 38.98], [2.47, 4.96, 38.98], [-0.88, 3.06, 38.4], [-4.04, 7.26, 38.4], [-1.38, 6.86, 37.77], [-6.64, 6.86, 37.77], [0.12, 1.75, 37.38], [-3.03, 5.96, 37.38], [0.58, 5.05, 37.0], [-4.67, 5.05, 37.0], [-2.03, 4.65, 36.36], [-5.18, 8.86, 36.36], [-0.11, 2.76, 35.74], [-3.27, 6.97, 35.75], [-0.38, 4.62, 35.38], [-5.62, 4.63, 35.37], [-0.63, 6.48, 34.94], [-5.9, 6.48, 34.91], [1.25, 4.62, 34.31], [-3.99, 4.65, 34.33], [-1.3, 4.23, 33.71], [-4.45, 8.37, 33.73], [-6.13, 7.52, 33.33], [-2.96, 3.35, 33.32], [0.66, 2.39, 32.83], [-2.51, 6.61, 32.87], [0.06, 6.28, 32.19], [-5.2, 6.3, 32.13], [2.07, 4.42, 31.66], [-3.3, 4.28, 31.72], [-0.39, 2.06, 31.25], [-3.51, 6.39, 31.23], [-0.52, 3.84, 30.59], [-3.65, 8.18, 30.51], [-2.09, 5.42, 28.61]], "relaxed_positions_A": [[-2.1, 6.31, 7.22], [-4.2, 4.21, 7.27], [-4.2, 4.2, 10.05], [-2.1, 6.3, 10.0], [-2.1, 6.3, 13.15], [-4.2, 4.2, 13.15], [-4.2, 4.2, 16.13], [-2.1, 6.3, 16.13], [-2.1, 6.3, 19.1], [-4.2, 4.2, 19.1], [-4.2, 4.2, 22.07], [-2.1, 6.3, 22.07], [-2.16, 6.21, 24.93], [-4.18, 4.23, 25.06], [-4.41, 3.83, 28.82], [-2.19, 6.74, 27.66], [-2.1, 10.51, 7.22], [-4.2, 8.41, 7.27], [-4.2, 8.4, 10.05], [-2.1, 10.51, 10.0], [-2.1, 10.51, 13.15], [-4.2, 8.41, 13.15], [-4.2, 8.41, 16.13], [-2.1, 10.51, 16.13], [-2.1, 10.51, 19.1], [-4.2, 8.41, 19.1], [-4.2, 8.41, 22.07], [-2.1, 10.51, 22.07], [-2.1, 10.47, 25.06], [-4.15, 8.39, 25.02], [-4.31, 8.45, 28.31], [-2.16, 10.37, 27.8], [-6.3, 6.31, 7.22], [-8.4, 4.21, 7.27], [-4.2, 12.61, 10.05], [-6.3, 6.3, 10.0], [-6.3, 6.3, 13.15], [0.0, 0.0, 13.15], [0.0, 0.0, 16.13], [-6.3, 6.3, 16.13], [-6.3, 6.3, 19.1], [0.0, 0.0, 19.1], [0.0, 0.0, 22.07], [-6.3, 6.3, 22.07], [-6.22, 6.28, 25.24], [-8.37, 4.18, 25.26], [-8.19, 4.3, 28.13], [-6.2, 6.28, 28.14], [2.11, 6.31, 7.22], [0.01, 4.21, 7.27], [0.0, 4.2, 10.05], [2.11, 6.3, 10.0], [2.1, 6.3, 13.15], [0.0, 4.2, 13.15], [0.0, 4.2, 16.13], [2.1, 6.3, 16.13], [2.1, 6.3, 19.1], [0.0, 4.2, 19.1], [0.0, 4.2, 22.07], [2.1, 6.3, 22.07], [2.0, 6.26, 25.02], [-0.02, 4.24, 24.99], [-0.13, 4.1, 28.35], [2.17, 6.43, 28.16], [-2.1, 2.1, 7.22], [0.01, 8.41, 7.27], [0.0, 8.4, 10.05], [-2.1, 2.1, 10.0], [-2.1, 2.1, 13.15], [0.0, 8.41, 13.15], [0.0, 8.41, 16.13], [-2.1, 2.1, 16.13], [-2.1, 2.1, 19.1], [0.0, 8.41, 19.1], [0.0, 8.41, 22.07], [-2.1, 2.1, 22.07], [-2.09, 2.08, 25.14], [0.02, 8.37, 25.06], [0.06, 8.62, 28.28], [-2.0, 1.99, 27.92], [-6.53, 4.63, 48.72], [-4.57, 2.66, 48.35], [-5.21, 9.82, 48.49], [-2.78, 8.36, 47.37], [2.59, 8.47, 47.3], [-2.94, 10.32, 46.98], [-1.84, 1.93, 47.05], [-1.01, 8.42, 46.5], [-8.34, 4.19, 46.44], [-5.79, 3.83, 45.72], [1.57, 8.06, 45.76], [-0.1, 7.14, 45.35], [-3.2, 11.27, 45.32], [-3.84, 2.01, 45.01], [-4.89, 10.42, 44.99], [-2.21, 9.96, 44.35], [-1.17, 1.6, 44.41], [-0.31, 8.15, 43.76], [-7.7, 3.93, 43.76], [-0.57, 10.0, 43.32], [2.58, 5.8, 43.33], [-5.04, 3.45, 42.97], [2.32, 7.66, 42.97], [1.08, 9.98, 42.35], [-4.17, 9.98, 42.35], [-1.52, 9.58, 41.71], [-0.47, 1.17, 41.71], [2.08, 8.67, 41.33], [-3.17, 8.67, 41.33], [0.44, 7.76, 40.94], [-6.91, 3.56, 40.94], [-4.27, 3.17, 40.3], [3.09, 7.37, 40.3], [-2.36, 1.27, 39.73], [-3.41, 9.67, 39.73], [-0.47, 7.32, 39.33], [-3.62, 11.53, 39.33], [-0.68, 9.18, 38.93], [0.37, 0.77, 38.93], [1.23, 7.28, 38.35], [-1.92, 11.48, 38.35], [-3.48, 2.67, 37.72], [-4.53, 11.08, 37.72], [2.23, 5.97, 37.33], [-0.92, 10.18, 37.33], [-1.51, 0.86, 36.95], [-2.56, 9.27, 36.95], [0.09, 8.87, 36.31], [-7.27, 4.67, 36.31], [1.98, 7.0, 35.75], [-5.35, 2.8, 35.74], [1.74, 8.86, 35.32], [-3.52, 8.84, 35.33], [-2.71, 2.3, 34.89], [-3.71, 10.69, 34.96], [-0.81, 0.42, 34.37], [-1.88, 8.81, 34.34], [0.79, 8.39, 33.7], [-6.57, 4.2, 33.71], [-4.03, 11.71, 33.36], [-0.89, 7.54, 33.31], [2.76, 6.48, 33.2], [-4.6, 2.36, 33.02], [-1.98, 2.01, 32.25], [-3.05, 10.33, 32.31], [3.99, 8.38, 31.78], [-1.1, 8.57, 31.7], [1.9, 6.33, 31.5], [-1.35, 10.49, 31.44], [1.01, 6.04, 29.28], [-6.01, 3.66, 30.6], [-0.03, 10.19, 30.13], [-4.43, 8.83, 48.72], [-2.47, 6.86, 48.35], [-7.31, 5.62, 48.49], [-4.88, 4.16, 47.37], [0.49, 4.27, 47.3], [-5.04, 6.11, 46.98], [0.26, 6.13, 47.05], [-3.12, 4.22, 46.5], [-6.24, 8.4, 46.44], [-3.69, 8.04, 45.72], [-0.53, 3.86, 45.76], [-2.2, 2.93, 45.35], [-5.31, 7.06, 45.32], [-1.74, 6.22, 45.01], [-6.99, 6.22, 44.99], [-4.31, 5.75, 44.35], [0.94, 5.81, 44.41], [-2.41, 3.94, 43.76], [-5.59, 8.13, 43.76], [-2.67, 5.8, 43.32], [0.47, 1.6, 43.33], [-2.94, 7.66, 42.97], [0.22, 3.46, 42.97], [-1.02, 5.77, 42.35], [-6.28, 5.77, 42.35], [-3.62, 5.37, 41.71], [1.63, 5.37, 41.71], [-0.02, 4.47, 41.33], [-5.27, 4.47, 41.33], [-1.66, 3.56, 40.94], [-4.81, 7.76, 40.94], [-2.17, 7.37, 40.3], [0.99, 3.17, 40.3], [-0.26, 5.47, 39.73], [-5.51, 5.47, 39.73], [-2.57, 3.12, 39.33], [-5.72, 7.32, 39.33], [-2.78, 4.97, 38.93], [2.48, 4.97, 38.93], [-0.87, 3.07, 38.35], [-4.03, 7.28, 38.35], [-1.37, 6.88, 37.72], [-6.63, 6.88, 37.72], [0.13, 1.77, 37.33], [-3.02, 5.97, 37.33], [0.59, 5.06, 36.95], [-4.66, 5.06, 36.95], [-2.02, 4.67, 36.31], [-5.17, 8.87, 36.31], [-0.1, 2.79, 35.73], [-3.27, 6.99, 35.73], [-0.37, 4.64, 35.33], [-5.61, 4.64, 35.32], [-0.62, 6.48, 34.88], [-5.89, 6.48, 34.86], [1.26, 4.61, 34.28], [-3.98, 4.64, 34.32], [-1.3, 4.21, 33.71], [-4.46, 8.36, 33.72], [-6.13, 7.53, 33.28], [-2.96, 3.35, 33.28], [0.68, 2.41, 32.78], [-2.48, 6.62, 32.8], [0.11, 6.32, 32.17], [-5.17, 6.33, 32.13], [2.09, 4.45, 31.65], [-3.26, 4.3, 31.73], [-0.39, 2.1, 31.19], [-3.5, 6.4, 31.17], [-0.51, 3.86, 30.57], [-3.63, 8.17, 30.49], [-2.15, 5.43, 28.54]], "largest_force_eV_per_A": 0.066}, "notes_on_the_results": {"warnings": ["Spin–orbit coupling may close or invert PbS's gap, so its edges may be out by a few tenths of an eV.", "The slab of TeO₃ carries a field, by which its levels are put 0.35 eV higher at the interface than in its middle. The values are less sure for that.", "Alone, the slab of TeO₃ has states deep in its gap, as a face that isn't fully reconstructed does. Its bare levels, the dipole and the work may therefore be far from a real surface's, and so may the line-up where the crystals hardly bond.", "In r²SCAN's narrower gaps the two crystals' bands overlap, so charge that passes between them may make the offsets too small.", "The joined cell has rearranged, moving an atom of O in TeO₃ by 2.6 Å, and another search could end elsewhere.", "The crystals have begun to react or mix, and the values include that. These atoms have lost at least half of their shortest bonds to their own crystal, and are bonded to the other: 1 O of TeO₃ (from Te to S).", "Alone, the slab of TeO₃ has rearranged, moving an atom of O by 1.7 Å. Its bare levels are that slab's, and the work is measured against it.", "The comparison with measurements had no search of the whole zone, and took every spin–orbit shift from r²SCAN, so it doesn't test how the edges of PbS are found here."]}, "run_times": ["structure search with the learned potential PET-MAD and D3 (224 atoms): 589 s on 16 vCPUs (Intel Xeon).", "r²SCAN+rVV10 potentials and edges of a bulk crystal in our DFT code, 2 runs (2 to 8 atoms): 5 to 7 s each on 16 vCPUs (AMD EPYC, Intel Xeon).", "HSE06 band edges of a bulk crystal in our DFT code, 2 runs (2 to 8 atoms): 8 to 11 s each on 16 vCPUs (AMD EPYC).", "r²SCAN+rVV10 relaxation of a slab in our DFT code, 3 runs (80 to 224 atoms): 32 to 599 s each on 16 vCPUs (AMD EPYC).", "r²SCAN+rVV10 single point of a slab in our DFT code, 3 runs (80 to 224 atoms): 16 to 277 s each on 16 vCPUs (AMD EPYC).", "HSE06 band edges of PbS, at listed points and over the zone, in our DFT code (2 atoms): 9 s on 16 vCPUs (AMD EPYC).", "HSE06 band edges of PbS over the zone, without and with spin–orbit coupling, each started from r²SCAN, in our DFT code (2 atoms): 54 s on 16 vCPUs (Intel Xeon).", "HSE06 band edges of TeO₃, at listed points and over the zone, in our DFT code (8 atoms): 14 s on 16 vCPUs (AMD EPYC)."]}